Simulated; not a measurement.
{"subject": "Segregation of Zn to the Σ11 (332)[1-10] symmetric tilt boundary of Mo (bcc)", "series": ["Guests at the Σ11 (332)[1-10] symmetric tilt boundary of Mo (bcc), in which the guest changes", "Zn at the grain boundaries of Mo (bcc), in which the boundary changes", "Zn at the Σ11 (332)[1-10] symmetric tilt boundary of bcc metals, in which the host changes"], "method": "Plane-wave PAW r²SCAN, at a cutoff of 450 eV, with no spin–orbit coupling, zero-point energy or entropy. The periodic cell has 152 sites and one guest for every 0.93 nm² of the boundary, 10.3 Å from its images. Its size is fixed, and its second boundary, whose atoms are held, is 13.0 Å away. The learned potential PET-MAD proposed forms at the boundary from 21 starts. r²SCAN relaxed 6 of those forms, mostly the likeliest to be lowest. The perfect crystal, in a cell of 128 sites, was searched likewise. The starts had the guest both on sites and in holes, and an atom that it replaces goes to the perfect crystal. A guest beside a vacancy wasn't tried, and a large one may lie lower there. Relaxations ran to 0.015 eV/Å, looser than the program's default, on 4 k-points with a Gaussian smearing of 0.25 eV. Each energy is a single point on 24 k-points, at a smearing of 0.15 eV, with a search for lower electronic states, extrapolated to no smearing. In those the program solves a few k-points and interpolates to the rest, which isn't its default, and the search's trials take a coarser mesh. The other cells' meshes are about as dense. The other methods are such single points on r²SCAN's lowest structures, scaled to their own volume of Mo: PBEsol (300 eV, lengths × 0.9932) and RPBE (300 eV, lengths × 1.008). Neighbours are an element's atoms up to 1.25 times as far as its nearest. A segregation energy is a form's energy less that of the guest's lowest form in the perfect crystal, so a negative one means that the boundary binds it. Whether the guest would dissolve or precipitate isn't tested.", "known_errors": "In our tests on 14 cases in metals, twice the area moved the lowest segregation energy by 0.04 eV on average (6% of the mean size, and at most 0.20 eV), and the change in the work of separation by 0.05 eV on average (5% of the mean size, and at most 0.39 eV). Harder searches on other potentials found a form over 0.05 eV lower, in the bulk or at the boundary, in none of 40 random cases, and on the faces in 1 of 40.", "lab_check": "This sort missed its lab check, of segregation energies in metals. Differences between guests' enthalpies in one metal were off by 0.43 eV, or 139% of their measured size. The median of three of our higher-energy boundaries stood for a polycrystal. Ours is the lowest site's energy at 0 K, while a measurement is made hot, and averages over many sites.", "clean_boundary": {"method": "r²SCAN", "crystal": "bcc", "sigma": 11, "disorientation_deg": 50.48, "energy_J_m2": 1.934, "excess_volume_A": 0.22, "work_of_separation_J_m2": 4.58, "roomiest_hole_radius_A": 2.0, "roomiest_hole_radius_in_the_bulk_A": 1.76, "repeat_in_coincidence_cells": 1, "found_by": "A search of 5,443 trials on interatomic potentials, ranked by the learned PET-MAD, varied the grains' slide, the boundary's number of atoms and its repeat, at the crystal's composition. r²SCAN relaxed the lowest candidates, and this is the lowest of those that ended soundly, or the simplest that ties with it. Another form lies within 3% of its energy."}, "in_the_perfect_crystal": [{"form": "in place of Mo", "r²SCAN": {"site_without_the_guest": {"neighbours": "14 Mo at a mean 2.91 Å", "Voronoi_volume_A3": 15.6}, "guest_to_neighbours_A": {"Mo": [2.76, 2.76, 2.76, 2.76, 2.76, 2.76, 2.76, 2.76, 3.11, 3.11, 3.11, 3.11, 3.11, 3.11]}, "guest_Voronoi_volume_A3": 15.9, "largest_move_of_the_host_A": 0.04, "guest_Bader_charge_e": -0.15}}], "at_the_boundary": [{"form": "in place of Mo, 0.7 Å from the plane", "such_places_per_nm2": 8.59, "r²SCAN": {"site_without_the_guest": {"neighbours": "12 Mo at a mean 2.84 Å", "Voronoi_volume_A3": 15.6}, "guest_to_neighbours_A": {"Mo": [2.54, 2.57, 2.66, 2.72, 2.72, 2.82, 2.92, 2.92, 2.93, 2.93, 2.96, 3.13]}, "guest_Voronoi_volume_A3": 15.5, "largest_move_of_the_host_A": 0.14, "guest_Bader_charge_e": -0.39, "segregation_energy_eV": -0.66}}, {"form": "in place of Mo, 1.9 Å from the plane", "such_places_per_nm2": 8.59, "r²SCAN": {"site_without_the_guest": {"neighbours": "12 Mo at a mean 2.83 Å", "Voronoi_volume_A3": 15.5}, "guest_to_neighbours_A": {"Mo": [2.54, 2.6, 2.6, 2.74, 2.75, 2.8, 2.9, 2.91, 2.95, 2.97, 2.98]}, "guest_Voronoi_volume_A3": 15.6, "largest_move_of_the_host_A": 0.53, "guest_Bader_charge_e": -0.37, "segregation_energy_eV": -0.42}}, {"form": "in place of Mo, 2.5 Å from the plane", "such_places_per_nm2": 8.59, "r²SCAN": {"site_without_the_guest": {"neighbours": "13 Mo at a mean 2.91 Å", "Voronoi_volume_A3": 16.5}, "guest_to_neighbours_A": {"Mo": [2.74, 2.75, 2.77, 2.77, 2.78, 2.8, 2.86, 2.87, 2.88, 3.16, 3.17, 3.22, 3.23, 3.3]}, "guest_Voronoi_volume_A3": 16.7, "largest_move_of_the_host_A": 0.08, "guest_Bader_charge_e": -0.13, "segregation_energy_eV": -0.25}}, {"form": "in place of Mo, 1.0 Å from the plane (the roomiest site)", "such_places_per_nm2": 8.59, "r²SCAN": {"site_without_the_guest": {"neighbours": "13 Mo at a mean 2.99 Å", "Voronoi_volume_A3": 17.8}, "guest_to_neighbours_A": {"Mo": [2.74, 2.74, 2.76, 2.76, 2.84, 2.85, 2.93, 2.95, 3.0, 3.08, 3.17, 3.3, 3.34, 3.34]}, "guest_Voronoi_volume_A3": 17.4, "largest_move_of_the_host_A": 0.54, "guest_Bader_charge_e": -0.11, "segregation_energy_eV": -0.19}}, {"form": "in place of Mo, 3.8 Å from the plane", "such_places_per_nm2": 8.59, "r²SCAN": {"site_without_the_guest": {"neighbours": "14 Mo at a mean 2.91 Å", "Voronoi_volume_A3": 15.8}, "guest_to_neighbours_A": {"Mo": [2.75, 2.75, 2.75, 2.76, 2.78, 2.78, 2.86, 2.87, 2.87, 3.16, 3.19, 3.19, 3.21, 3.31]}, "guest_Voronoi_volume_A3": 16.6, "largest_move_of_the_host_A": 0.57, "guest_Bader_charge_e": -0.14, "segregation_energy_eV": -0.04}}, {"form": "in place of Mo, 3.1 Å from the plane (the tightest site)", "such_places_per_nm2": 8.59, "r²SCAN": {"site_without_the_guest": {"neighbours": "12 Mo at a mean 2.85 Å", "Voronoi_volume_A3": 15.3}, "guest_to_neighbours_A": {"Mo": [2.66, 2.67, 2.72, 2.74, 2.74, 2.76, 2.78, 2.78, 3.02, 3.02, 3.06, 3.11, 3.28, 3.29]}, "guest_Voronoi_volume_A3": 15.5, "largest_move_of_the_host_A": 0.06, "guest_Bader_charge_e": -0.15, "segregation_energy_eV": 0.27}}], "lowest_form": {"segregation_energy_eV": {"r²SCAN": -0.66, "PBEsol": -0.51, "RPBE": -0.48}, "agreement": "The methods agree on the sign. In r²SCAN, PBEsol and RPBE the boundary binds the guest. They span 0.18 eV, or 27% of the largest."}, "cohesion": {"method": "The cell is parted at the weakest cut that was found for the clean boundary (others may be as weak) by 13 Å of vacuum, with a dipole correction, and relaxed. The change in the work of separation is the guest's energy on the faces less that in its lowest form at the boundary (Rice and Wang's measure), so a positive one strengthens it and a negative one embrittles it. This is ideal brittle parting, with no plasticity, and it matters only as far as the guest gathers there. r²SCAN relaxed 3 of the potential's forms on the faces. Some places that would also draw an added Mo atom out of the perfect crystal aren't counted for an added guest.", "lab_check": "This sort passed its lab check, of the sign of a guest's effect on cohesion in metals. Most of those measurements are loose, and the size of the change is unchecked.", "with_the_guest_in_its_lowest_form_on_or_just_under_either_face": {"form": "in place of Mo, in the outermost plane of a face", "r²SCAN": {"site_without_the_guest": {"neighbours": "7 Mo at a mean 2.78 Å"}, "guest_to_neighbours_A": {"Mo": [2.6, 2.76, 2.76, 2.76, 2.95, 2.96, 3.02]}, "largest_move_of_the_host_A": 0.09, "guest_Bader_charge_e": -0.22, "change_in_work_function_eV": 0.1, "segregation_energy_eV": -1.42}, "change_in_work_of_separation_eV_per_guest": {"r²SCAN": -0.77, "PBEsol": -0.94, "RPBE": -0.93}, "at_this_coverage": {"r²SCAN": {"J_m2": -0.13, "percent_of_the_clean_work": -2.9}}, "agreement": "The methods agree on the sign. In r²SCAN, PBEsol and RPBE it lowers the work of separation of the boundary. They span 0.17 eV, or 18% of the largest."}, "with_the_guest_left_where_that_cut_finds_it": "the same form"}, "structure": {"about": "The lowest form at the boundary, relaxed in r²SCAN, in Å, from the guest outwards. The boundary is normal to z.", "cell": [[8.912, 5.225, 0.0], [-8.912, 5.225, 0.0], [0.0, 0.0, 25.967]], "atoms": "Zn 0.00 0.00 0.00; Mo 0.00 0.34 2.51; Mo 0.00 0.55 -2.51; Mo 0.00 -2.35 -1.24; Mo 2.30 1.44 -0.20; Mo -2.30 1.43 -0.20; Mo 0.00 -2.51 1.28; Mo -2.18 -0.86 -1.74; Mo 2.18 -0.86 -1.74; Mo 2.20 -1.08 1.61; Mo -2.21 -1.08 1.60; Mo -0.01 2.67 1.28; Mo 0.00 2.88 -1.22; Mo 2.22 1.77 3.09; Mo -2.23 1.76 3.10; Mo 0.00 -1.82 -3.85; Mo -0.01 -2.00 3.80; Mo 2.23 1.97 -3.12; Mo -2.23 1.97 -3.12; Mo 2.22 -3.75 -0.29; Mo -2.22 -3.75 -0.29; Mo 4.48 0.06 -0.01; Mo -4.48 0.06 -0.01; Mo -0.01 3.21 3.79; Mo 2.22 -0.60 4.43; Mo -2.23 -0.60 4.43; Mo 2.22 -0.40 -4.48; Mo -2.23 -0.40 -4.48; Mo 2.23 -3.26 -3.14; Mo -2.23 -3.26 -3.14; Mo 4.45 0.35 2.50; Mo 0.00 3.39 -3.83; Mo -4.46 0.35 2.50; Mo 4.45 0.55 -2.50; Mo -4.46 0.55 -2.50; Mo 2.22 -3.45 3.10; Mo -2.23 -3.45 3.10; Mo 4.45 -2.32 -1.24; Mo 0.00 -5.17 0.00; Mo -4.45 -2.32 -1.24; Mo 0.00 0.84 5.14; Mo 4.44 -2.50 1.29; Mo -4.45 -2.50 1.29; Mo 0.00 1.03 -5.16; Mo 0.00 -4.68 -2.50; Mo 0.00 -4.88 2.50; Mo 4.44 -1.82 -3.83; Mo -4.45 -1.82 -3.83; Mo 4.44 -2.01 3.79; Mo -4.45 -2.01 3.79; Mo 2.22 2.25 5.79; Mo -2.24 2.25 5.79; Mo -0.01 -1.34 -6.51; Mo -0.01 -1.55 6.47; Mo 0.00 -4.20 -5.16; Mo 2.23 2.46 -5.83; Mo -2.23 2.46 -5.83; Mo 0.00 -4.40 5.13; Mo 2.23 -2.76 -5.84; Mo -2.23 -2.77 -5.84; Mo 4.45 0.83 5.14; Mo -4.46 0.83 5.14; Mo 2.22 -2.98 5.79; Mo -2.24 -2.98 5.79; Mo 4.45 1.03 -5.16; Mo -4.46 1.03 -5.16; Mo 6.69 -1.11 1.65; Mo 6.68 -0.90 -1.80; Mo -6.69 -0.90 -1.80; Mo -6.70 -1.11 1.65; Mo -0.01 3.67 6.47; Mo 2.22 -0.13 7.14; Mo -2.23 -0.12 7.14; Mo 2.22 0.09 -7.18; Mo -2.23 0.09 -7.18; Mo -0.01 3.88 -6.51; Mo -0.01 1.30 7.81; Mo -0.01 1.52 -7.84; Mo 4.45 -1.34 -6.50; Mo -4.46 -1.34 -6.51; Mo 4.45 -1.55 6.47; Mo -4.46 -1.55 6.47; Mo 6.68 -0.60 4.43; Mo -6.69 -0.60 4.43; Mo 6.68 -0.40 -4.48; Mo -6.69 -0.40 -4.48; Mo -0.01 -3.71 -7.83; Mo -0.01 -3.93 7.81; Mo 4.45 1.30 7.81; Mo -4.46 1.30 7.81; Mo 2.22 -2.27 -8.54; Mo -2.23 -2.27 -8.54; Mo 2.22 -2.50 8.49; Mo -2.23 -2.50 8.49; Mo 4.45 1.52 -7.84; Mo -4.46 1.52 -7.84; Mo 2.22 2.73 8.49; Mo -2.23 2.73 8.49; Mo -0.01 -1.08 9.14; Mo -0.01 -0.86 -9.18; Mo 2.22 2.95 -8.54; Mo -2.24 2.95 -8.54; Mo 6.68 -0.12 7.14; Mo -6.69 -0.12 7.14; Mo 6.68 0.09 -7.19; Mo -6.69 0.09 -7.19; Mo -0.01 4.15 9.14; Mo 2.22 0.35 9.85; Mo -2.23 0.35 9.85; Mo 2.22 0.58 -9.88; Mo -2.24 0.58 -9.88; Mo -0.01 4.36 -9.18; Mo 4.45 -1.08 9.14; Mo -4.46 -1.08 9.14; Mo 4.45 -0.86 -9.18; Mo -4.46 -0.86 -9.18; Mo -0.01 1.76 10.48; Mo -0.01 2.02 -10.46; Mo -0.01 -3.21 -10.46; Mo -0.01 -3.47 10.48; Mo 4.45 1.76 10.49; Mo -4.46 1.76 10.48; Mo 4.45 2.02 -10.46; Mo -4.46 2.01 -10.46; Mo 2.22 -2.02 11.18; Mo -2.24 -2.02 11.18; Mo -0.01 -0.35 -11.68; Mo 2.22 -1.76 -11.37; Mo -2.23 -1.76 -11.37; Mo -0.01 -0.60 11.77; Mo 2.22 3.20 11.18; Mo -2.24 3.20 11.18; Mo 6.68 0.35 9.85; Mo -6.69 0.35 9.85; Mo 6.68 0.58 -9.88; Mo -6.69 0.58 -9.88; Mo 2.22 3.47 -11.37; Mo -2.23 3.47 -11.37; Mo 4.45 -0.35 -11.68; Mo -4.46 -0.35 -11.68; Mo 4.45 -0.60 11.77; Mo -4.46 -0.60 11.77; Mo -0.01 4.63 11.77; Mo -0.01 4.88 -11.68; Mo 2.22 0.85 12.68; Mo -2.23 0.85 12.68; Mo -0.01 2.27 12.98; Mo -0.01 -2.96 12.98; Mo 4.45 2.27 12.98; Mo -4.46 2.27 12.98; Mo 6.68 0.85 12.68; Mo -6.69 0.85 12.68"}, "run_times": ["relaxations with the learned potential PET-MAD, which propose the guest's sites, 3 runs (128 to 152 atoms): 49 to 147 s each on 16 vCPUs (AMD EPYC, Intel Xeon).", "r²SCAN relaxation, 15 runs (128 to 152 atoms): 177 to 2,440 s each on 8 vCPUs (AMD EPYC, Intel Xeon).", "r²SCAN single point, with a search for lower electronic states, in the DFT code, 2 runs (128 to 152 atoms): 340 to 1,422 s each on 16 vCPUs (AMD EPYC).", "r²SCAN single point, with a search for lower electronic states, in the DFT code, 2 runs (128 to 152 atoms): 38 to 59 s each on one H200.", "PBEsol stresses of the perfect crystal, for its lattice, in the DFT code (1 atoms): 5 s on 16 vCPUs (AMD EPYC).", "PBEsol single point, with a search for lower electronic states, in the DFT code, 3 runs (128 to 152 atoms): 20 to 30 s each on one H200.", "PBEsol single point, with a search for lower electronic states, in the DFT code (128 atoms): 144 s on 16 vCPUs (AMD EPYC).", "RPBE stresses of the perfect crystal, for its lattice, in the DFT code (1 atoms): 4 s on 16 vCPUs (AMD EPYC).", "RPBE single point, with a search for lower electronic states, in the DFT code, 3 runs (128 to 152 atoms): 20 to 26 s each on one H200.", "RPBE single point, with a search for lower electronic states, in the DFT code (128 atoms): 100 s on 16 vCPUs (AMD EPYC).", "r²SCAN single point, with a search for lower electronic states, in the DFT code, 7 runs (152 atoms): 38 to 67 s each on one H100.", "PBEsol single point, with a search for lower electronic states, in the DFT code, 2 runs (152 atoms): 26 to 27 s each on one H100.", "RPBE single point, with a search for lower electronic states, in the DFT code, 2 runs (152 atoms): 22 to 36 s each on one H100.", "r²SCAN relaxation (152 atoms): 21 s on one H200.", "r²SCAN relaxation, 4 runs (152 to 153 atoms): 17 to 24 s each on one H100."]}